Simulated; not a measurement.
{"material": "Pnma TiSi(001) on I-42d CdGeAs₂(110)", "family": "metals on semiconductors and insulators", "design": {"substrate": "CdGeAs2", "film": "TiSi", "fit": 1}, "method": "One abrupt interface between two stoichiometric slabs in vacuum, at 0 K, with the film strained to the substrate. Indices are on the axes of each space group's standard setting. Each crystal was relaxed beforehand in r²SCAN+rVV10 in VASP. The learned potential PET-MAD ranked its faces and endings, and with D3 chose the arrangement, and but for magnetic metals and some other magnets set the film's thinning and inner displacements and each slab's far face, which DFT holds as they are. r²SCAN+rVV10 in our DFT code (PAW, 480 eV, dipole correction) relaxed up to 6 Å on each side of the interface, and the same atoms of each slab alone, for up to three pairs of endings. The values are those of the pair with the highest work of separation less the cost of its two cuts, which is the potential's less what the bare slabs gain in DFT. Band edges are those of the unstrained bulk crystals in HSE06, plus any spin–orbit shift from r²SCAN in VASP, lined up by the atoms' potentials in each slab's middle, and followed to the interface along any field there.", "check_against_measurements": {"summary": "The barriers were compared with published measurements on 249 pairs, whatever face was measured and with a pair's two barriers related by its measured gap, and were 0.45 eV off for electrons and 0.53 for holes (root mean square), with the largest misses on wide gaps. Their differences between two substrates under one metal beat predicting none, though for electrons only narrowly without the gaps of over 5 eV, but those between two metals on one substrate didn't: they were 0.44 eV off against 0.38, though 70% of those measured at 0.2 eV or more had the right sign. The works were compared with those of 62 pairs, mostly from liquid drops on ceramics or glass and then raised by 28% (the median by which the solid metals' calculated surface energies exceed their liquids' measured surface tensions), and were 0.76 J/m² too high on average, most of all on nitrides, SiC and diamond, and their differences were worse than predicting none (1.04 against 0.54 J/m²). The dipole is unchecked. Where two metals' barriers were calculated to differ by 0.65 eV or more, the measured difference was typically a third of that, so a ranking of metals is the calculation's, and may not hold in real contacts. The 25 electron barriers that were calculated at 0.6 eV or less, with 1.5 eV or more for holes, were 0.5 eV too low on average. About a fifth of the library was added after this comparison: most of its magnets, ordered alloys and semimetals, every crystal of over 24 atoms, and those with Pr, Nd or a noble gas. Eleven electron barriers with those metals, seven of them Cr's, were then 0.77 eV off, or 0.43 without Cr on BN, which was 2.2 eV too low. Three more were stopped unfinished.", "properties": {"electron barrier": {"bar": "missed, with an error in a change of substrate of 0.63 eV, against a bar of 0.40 and 1.31 for predicting no change", "least_change_taken_as_resolved": "0.65 eV"}, "hole barrier": {"bar": "missed, with an error in a change of substrate of 0.80 eV, against a bar of 0.40 and 1.71 for predicting no change", "least_change_taken_as_resolved": "0.8 eV"}}, "failed": {"a barrier's change between two metals on one substrate": "an error of 0.44 eV, against a bar of 0.40 and 0.38 for predicting no change", "work of separation": "an error in a change of 1.04 J/m², against a bar of 0.45 and 0.54 for predicting no change"}}, "known_limit": "Against measurements of liquid metals on crystals with a gap, this method's works of separation did worse than predicting no change. They are those of ideal, clean faces, and can be many times the measured ones, above all on diamond, SiC and nitrides. Our DFT code often warns that a k-mesh, which is shifted off Γ, lacks the crystal's symmetry. For 107 bulk crystals with that warning, the HSE06 gaps were within 0.1 eV of VASP's. Its effect on the slabs is untested.", "warnings": ["Nothing tests how far the two crystals would react in time, or whether this interface could be grown. Other faces, endings or oxygen contents can give very different values."], "caution": "Some of these results are doubtful; see the notes after them.", "substrate": {"formula": "CdGeAs2", "space_group": "I-42d", "lattice_lengths_A": [5.96, 5.96, 11.266], "face": "(110)", "cells_in_the_ending": 1, "outer_planes_before_relaxing": "CdGeAs₂, CdGeAs₂ at 2.2 Å", "on_the_relaxed_bare_face": "each element's outermost atom lies at a depth of 0.0 Å for As, 0.9 Å for Cd and 1.0 Å for Ge", "hse06_gap_eV": 0.45, "r2scan_rvv10_gap_without_spin_orbit_coupling_eV": 0.15, "spin_orbit_coupling_included": true, "bare_ionisation_energy_eV": 5.08, "bare_electron_affinity_eV": 4.62}, "film": {"formula": "TiSi", "space_group": "Pnma", "lattice_lengths_A": [6.5, 3.627, 4.988], "face": "(001)", "cells_in_the_ending": 1, "outer_planes_before_relaxing": "TiSi, TiSi at 1.2 Å, TiSi at 2.5 Å", "on_the_relaxed_bare_face": "each element's outermost atom lies at a depth of 0.0 Å for Si and 0.1 Å for Ti", "note": "The lattice lengths are the unstrained crystal's, and the bare levels the strained film's.", "bare_work_function_eV": 4.07}, "fit": "4 cells of TiSi(001) on 2 of CdGeAs₂(110), with [010] along [1-11], in 95.0 Å² and 168 atoms; the film is strained by +4.3% and −3.4% in the plane and +0.0% along its normal", "values": {"electron_barrier_eV": -0.11, "hole_barrier_eV": 0.56, "work_of_separation_J_per_m2": 1.53, "shortest_distance_across_A": 2.33, "interface_dipole_eV": -0.44}, "standard_errors": {"electron_barrier_eV": 0.2, "hole_barrier_eV": 0.2, "interface_dipole_eV": 0.2}, "definitions": {"electron_barrier_eV": "The substrate's conduction edge less the Fermi level.", "hole_barrier_eV": "The Fermi level less the substrate's valence edge.", "work_of_separation_J_per_m2": "The energy to part the interface into two relaxed slabs, with the film still strained.", "shortest_distance_across_A": "The shortest distance between an atom of the substrate and one of the film.", "interface_dipole_eV": "How far joining raises the film's levels against the substrate's, from where a common vacuum level puts them.", "standard_errors": "Rough allowances for tied endings, a field in a slab, charge in r²SCAN's bands or a semimetal's gap on the k-mesh. They aren't statistical, and leave out the method's own error."}, "search": ["the learned potential PET-MAD, with D3's dispersion, relaxed 32 placings, and has a work of separation of 1.66 J/m² for this one", "CdGeAs₂ ends, before relaxing and in one cell of its face, in CdGeAs₂, CdGeAs₂ at 2.2 Å", "TiSi ends, before relaxing and in one cell of its face, in TiSi, TiSi at 1.2 Å, TiSi at 2.5 Å"], "other_endings": [], "bonding": "shortest distance across 2.33 Å (Si–As, the film's atom first); contacts within 1.17 times their covalent radii and 0.7 Å of both atoms' shortest: Si–As 3.2 per nm² at 2.33–2.38 Å, Ti–Ge 3.2 per nm² at 2.51–2.60 Å, Si–Cd 3.2 per nm² at 2.62–2.77 Å, Ti–As 6.3 per nm² at 2.63–2.90 Å, Ti–Cd 2.1 per nm² at 3.24–3.28 Å", "structure": {"cell_A": [[7.035, 0.0, 0.0], [3.064, 13.498, 0.0], [0.0, 0.0, 48.0]], "symbols": "As Cd Ge As As Cd Ge As As Cd Ge As As Cd Ge As As Cd Ge As As Cd Ge As As Cd Ge As As Cd Ge As As Cd Ge As As Cd Ge As As Cd Ge As As Cd Ge As As Cd Ge As As Cd Ge As As Cd Ge As As Cd Ge As As Cd Ge As As Cd Ge As As Cd Ge As As Cd Ge As As Cd Ge As As Cd Ge As Ti Si Si Ti Ti Si Si Ti Ti Si Si Ti Ti Si Si Ti Ti Si Si Ti Ti Si Si Ti Ti Si Si Ti Ti Si Si Ti Ti Si Si Ti Ti Si Si Ti Ti Si Si Ti Ti Si Si Ti Ti Si Si Ti Ti Si Si Ti Ti Si Si Ti Ti Si Si Ti Ti Si Si Ti Ti Si Si Ti Ti Si Si Ti Ti Si Si Ti", "substrate_atoms": 88, "positions_from_the_learned_potential_A": [[2.6, 6.12, 6.72], [2.2, 3.68, 7.6], [6.55, 0.16, 7.65], [6.84, 2.53, 7.14], [6.13, 5.86, 9.14], [6.67, 13.47, 9.16], [6.01, 3.42, 9.25], [3.71, 2.6, 9.44], [7.2, 2.64, 11.27], [0.01, 0.01, 11.4], [2.5, 3.36, 11.4], [2.59, 5.81, 11.48], [3.58, 2.43, 13.37], [6.04, 3.37, 13.49], [3.52, 0.0, 13.49], [6.25, 6.0, 13.61], [2.73, 6.0, 15.48], [2.52, 3.37, 15.6], [7.03, 0.0, 15.6], [7.1, 2.43, 15.72], [6.1, 5.81, 17.59], [3.52, 0.0, 17.71], [6.04, 3.37, 17.71], [3.72, 2.63, 17.83], [7.24, 2.63, 19.69], [7.03, 0.0, 19.82], [2.52, 3.37, 19.82], [2.59, 5.81, 19.94], [3.58, 2.43, 21.8], [6.04, 3.37, 21.92], [3.52, 0.0, 21.92], [6.25, 6.0, 22.04], [2.76, 5.96, 23.9], [2.51, 3.35, 24.01], [7.02, 0.02, 24.02], [7.1, 2.46, 24.18], [6.08, 5.81, 26.02], [3.37, 0.14, 26.05], [6.07, 3.36, 26.21], [3.74, 2.73, 26.28], [6.85, 2.8, 28.49], [6.63, 0.2, 28.05], [3.42, 3.44, 28.53], [1.67, 6.34, 28.81], [7.64, 12.87, 6.72], [7.25, 10.42, 7.6], [4.57, 6.91, 7.65], [4.85, 9.28, 7.14], [4.15, 12.61, 9.14], [1.62, 6.72, 9.16], [4.02, 10.17, 9.25], [8.76, 9.35, 9.44], [5.22, 9.39, 11.27], [5.06, 6.76, 11.4], [7.55, 10.11, 11.4], [7.64, 12.56, 11.48], [8.63, 9.18, 13.37], [4.06, 10.12, 13.49], [8.57, 6.75, 13.49], [4.26, 12.75, 13.61], [7.78, 12.75, 15.48], [7.57, 10.12, 15.6], [5.05, 6.75, 15.6], [5.11, 9.18, 15.72], [4.12, 12.56, 17.59], [8.57, 6.75, 17.71], [4.06, 10.12, 17.71], [8.77, 9.38, 17.83], [5.26, 9.38, 19.69], [5.05, 6.75, 19.82], [7.57, 10.12, 19.82], [7.64, 12.56, 19.94], [8.63, 9.18, 21.8], [4.06, 10.12, 21.92], [8.57, 6.75, 21.92], [4.26, 12.75, 22.04], [7.75, 12.78, 23.93], [7.53, 10.17, 23.95], [5.05, 6.78, 24.02], [5.1, 9.22, 24.15], [4.02, 12.61, 26.07], [8.54, 6.76, 26.06], [4.04, 10.12, 26.16], [8.78, 9.35, 26.08], [5.2, 9.3, 28.17], [5.11, 6.65, 28.29], [7.65, 9.78, 28.18], [7.38, 12.27, 28.17], [8.65, 7.54, 41.17], [6.85, 9.28, 41.28], [6.95, 5.81, 40.35], [1.75, 3.9, 40.1], [6.88, 8.27, 38.85], [1.66, 6.39, 38.79], [1.78, 3.03, 37.73], [6.99, 4.89, 37.67], [8.66, 7.31, 36.39], [6.84, 9.17, 36.29], [6.95, 5.8, 35.27], [1.73, 3.93, 35.16], [6.87, 8.27, 33.9], [1.66, 6.4, 33.81], [1.79, 3.02, 32.77], [7.0, 4.9, 32.65], [8.66, 7.29, 31.43], [6.85, 9.18, 31.22], [6.88, 5.9, 30.26], [1.64, 3.96, 30.2], [5.13, 7.54, 41.17], [3.33, 9.28, 41.28], [3.43, 5.81, 40.35], [5.27, 3.9, 40.1], [3.36, 8.27, 38.85], [5.18, 6.39, 38.79], [5.29, 3.03, 37.73], [3.47, 4.89, 37.67], [5.14, 7.31, 36.39], [3.32, 9.17, 36.29], [3.43, 5.8, 35.27], [5.25, 3.93, 35.17], [3.36, 8.27, 33.9], [5.18, 6.39, 33.8], [5.27, 3.02, 32.77], [3.46, 4.91, 32.63], [5.14, 7.32, 31.45], [3.3, 9.18, 31.23], [3.47, 5.87, 30.25], [5.27, 3.96, 30.23], [5.36, 0.79, 41.17], [3.56, 2.53, 41.28], [6.72, 12.56, 40.35], [8.56, 10.65, 40.1], [3.59, 1.52, 38.85], [8.47, 13.14, 38.79], [8.58, 9.78, 37.73], [6.76, 11.64, 37.67], [5.36, 0.56, 36.39], [3.54, 2.42, 36.29], [6.72, 12.55, 35.27], [8.54, 10.68, 35.17], [3.59, 1.52, 33.91], [8.47, 13.15, 33.85], [8.57, 9.76, 32.78], [6.78, 11.65, 32.69], [5.41, 0.52, 31.51], [3.55, 2.35, 31.21], [6.65, 12.75, 30.34], [8.53, 10.88, 30.33], [1.84, 0.79, 41.17], [7.07, 2.53, 41.28], [3.21, 12.56, 40.35], [5.04, 10.65, 40.1], [7.1, 1.52, 38.85], [4.95, 13.14, 38.79], [5.07, 9.78, 37.73], [3.25, 11.64, 37.67], [1.85, 0.56, 36.39], [7.06, 2.42, 36.29], [3.2, 12.55, 35.27], [5.03, 10.68, 35.17], [7.11, 1.53, 33.92], [4.96, 13.14, 33.85], [5.07, 9.77, 32.76], [3.24, 11.63, 32.75], [1.82, 0.55, 31.53], [7.05, 2.39, 31.33], [3.29, 12.6, 30.36], [5.02, 10.79, 30.3]], "relaxed_positions_A": [[2.6, 6.12, 6.72], [2.2, 3.68, 7.6], [6.55, 0.16, 7.65], [6.84, 2.53, 7.14], [6.13, 5.86, 9.14], [6.67, 13.47, 9.16], [6.01, 3.42, 9.25], [3.71, 2.6, 9.44], [7.2, 2.64, 11.27], [0.01, 0.01, 11.4], [2.5, 3.36, 11.4], [2.59, 5.81, 11.48], [3.58, 2.43, 13.37], [6.04, 3.37, 13.49], [3.52, 0.0, 13.49], [6.25, 6.0, 13.61], [2.73, 6.0, 15.48], [2.52, 3.37, 15.6], [7.03, 0.0, 15.6], [7.1, 2.43, 15.72], [6.1, 5.81, 17.59], [3.52, 0.0, 17.71], [6.04, 3.37, 17.71], [3.72, 2.63, 17.83], [7.24, 2.63, 19.69], [7.03, 0.0, 19.82], [2.52, 3.37, 19.82], [2.59, 5.81, 19.94], [3.58, 2.43, 21.8], [6.04, 3.37, 21.92], [3.52, 0.0, 21.92], [6.25, 6.0, 22.04], [2.78, 5.95, 23.86], [2.49, 3.34, 24.01], [7.03, 0.01, 24.03], [7.09, 2.44, 24.17], [6.11, 5.79, 26.0], [3.35, 0.18, 26.04], [6.08, 3.34, 26.21], [3.73, 2.77, 26.28], [6.83, 2.79, 28.52], [6.52, 0.16, 28.08], [3.42, 3.48, 28.54], [1.69, 6.28, 28.76], [7.64, 12.87, 6.72], [7.25, 10.42, 7.6], [4.57, 6.91, 7.65], [4.85, 9.28, 7.14], [4.15, 12.61, 9.14], [1.62, 6.72, 9.16], [4.02, 10.17, 9.25], [8.76, 9.35, 9.44], [5.22, 9.39, 11.27], [5.06, 6.76, 11.4], [7.55, 10.11, 11.4], [7.64, 12.56, 11.48], [8.63, 9.18, 13.37], [4.06, 10.12, 13.49], [8.57, 6.75, 13.49], [4.26, 12.75, 13.61], [7.78, 12.75, 15.48], [7.57, 10.12, 15.6], [5.05, 6.75, 15.6], [5.11, 9.18, 15.72], [4.12, 12.56, 17.59], [8.57, 6.75, 17.71], [4.06, 10.12, 17.71], [8.77, 9.38, 17.83], [5.26, 9.38, 19.69], [5.05, 6.75, 19.82], [7.57, 10.12, 19.82], [7.64, 12.56, 19.94], [8.63, 9.18, 21.8], [4.06, 10.12, 21.92], [8.57, 6.75, 21.92], [4.26, 12.75, 22.04], [7.75, 12.79, 23.93], [7.53, 10.18, 23.96], [5.07, 6.78, 24.02], [5.11, 9.22, 24.15], [4.0, 12.61, 26.08], [8.58, 6.75, 26.02], [4.06, 10.11, 26.16], [8.8, 9.34, 26.08], [5.21, 9.24, 28.16], [5.1, 6.58, 28.28], [7.65, 9.73, 28.17], [7.23, 12.19, 28.16], [8.65, 7.54, 41.2], [6.85, 9.27, 41.31], [6.96, 5.8, 40.39], [1.76, 3.89, 40.14], [6.88, 8.26, 38.89], [1.67, 6.38, 38.82], [1.78, 3.02, 37.77], [7.0, 4.88, 37.7], [8.66, 7.3, 36.43], [6.84, 9.17, 36.33], [6.95, 5.79, 35.3], [1.74, 3.92, 35.19], [6.88, 8.29, 33.92], [1.67, 6.39, 33.83], [1.79, 3.03, 32.79], [7.0, 4.9, 32.65], [8.67, 7.29, 31.47], [6.84, 9.19, 31.22], [6.92, 5.92, 30.27], [1.63, 3.99, 30.22], [5.13, 7.54, 41.2], [3.33, 9.27, 41.31], [3.44, 5.8, 40.39], [5.28, 3.89, 40.14], [3.36, 8.26, 38.89], [5.19, 6.38, 38.82], [5.3, 3.02, 37.77], [3.48, 4.88, 37.7], [5.14, 7.3, 36.43], [3.32, 9.17, 36.33], [3.44, 5.79, 35.3], [5.26, 3.92, 35.2], [3.36, 8.28, 33.91], [5.18, 6.39, 33.83], [5.28, 3.03, 32.79], [3.47, 4.9, 32.62], [5.15, 7.31, 31.48], [3.32, 9.19, 31.18], [3.45, 5.88, 30.26], [5.27, 4.01, 30.25], [5.36, 0.79, 41.2], [3.56, 2.52, 41.31], [6.73, 12.55, 40.39], [8.57, 10.64, 40.14], [3.59, 1.51, 38.89], [8.48, 13.13, 38.82], [8.59, 9.77, 37.77], [6.77, 11.63, 37.7], [5.37, 0.55, 36.43], [3.55, 2.42, 36.33], [6.73, 12.54, 35.3], [8.55, 10.66, 35.19], [3.59, 1.54, 33.92], [8.47, 13.14, 33.86], [8.59, 9.76, 32.77], [6.78, 11.63, 32.7], [5.39, 0.55, 31.52], [3.53, 2.4, 31.22], [6.67, 12.74, 30.36], [8.53, 10.89, 30.32], [1.84, 0.79, 41.2], [7.08, 2.52, 41.31], [3.21, 12.55, 40.39], [5.05, 10.64, 40.14], [7.11, 1.51, 38.89], [4.96, 13.13, 38.82], [5.07, 9.77, 37.77], [3.25, 11.63, 37.7], [1.85, 0.55, 36.43], [7.07, 2.42, 36.33], [3.21, 12.54, 35.3], [5.03, 10.66, 35.19], [7.11, 1.54, 33.94], [4.96, 13.14, 33.86], [5.07, 9.76, 32.76], [3.26, 11.62, 32.76], [1.83, 0.56, 31.53], [7.06, 2.39, 31.32], [3.27, 12.61, 30.38], [5.02, 10.83, 30.26]], "largest_force_eV_per_A": 0.029}, "notes_on_the_results": {"warnings": ["The Fermi level has reached r²SCAN's own conduction band, whose carriers hold it back, so the barriers are less sure. The edges are read just behind the relaxed atoms.", "A negative barrier's size isn't reliable, since the edges were corrected after the charge had settled, and the k-mesh misses the band's extremum. It means that there is little or no barrier, and that the other is about the gap.", "The crystals have begun to react or mix, and the values include that. These atoms have lost at least half of their shortest bonds to their own crystal, and are bonded to the other: 1 Ge of CdGeAs₂ (from As to Ti) and 1 As of CdGeAs₂ (from Cd to Si)."]}, "run_times": ["structure search with the learned potential PET-MAD and D3 (168 atoms): 281 s on 16 vCPUs (Intel Xeon).", "r²SCAN+rVV10 potentials and edges of a bulk crystal in our DFT code (8 atoms): 8 s on 16 vCPUs (AMD EPYC).", "HSE06 band edges of a bulk crystal in our DFT code (8 atoms): 21 s on 16 vCPUs (AMD EPYC).", "r²SCAN+rVV10 relaxation of a slab in our DFT code, 3 runs (80 to 168 atoms): 76 to 465 s each on 16 vCPUs (Intel Xeon).", "r²SCAN+rVV10 single point of a slab in our DFT code (168 atoms): 281 s on 60 vCPUs (AMD EPYC).", "r²SCAN+rVV10 single point of a slab in our DFT code, 2 runs (80 to 88 atoms): 239 to 291 s each on 16 vCPUs (Intel Xeon)."]}